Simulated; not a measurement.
{"reaction": "RuO4 + H2 → RuH(O)3(OH)", "what": "Addition in the gas: the H–H bond of H2 adds across Ru=O, with H going to Ru.", "about": "One reaction of two uncharged molecules in the gas. The first is a precursor for atomic layer or chemical vapour deposition, a fragment of one or the product of its earlier exchanges, and the other a co-reactant, etchant, by-product or radical that it may meet. Such reactions run where doses overlap, and are only analogues of those on a surface. The reaction was listed by rule, so the same pair may react faster in another way, and its molecules may never have been made. Each is taken as a monomer, though some, such as BH3 and many of Al's, dimerise. Formulas show which atoms are joined, and no multiple bonds.", "method": {"program": "PySCF 2.15.1, in Gaussian basis sets with density fitting. Elements beyond Kr have scalar-relativistic core potentials, and lighter ones no relativity.", "search": "The learned potential OrbMol-v2 searched each molecule's shapes, conformers and spins. It sought the path from random guesses with the bonds half made, and by drawing the free molecules together, and followed each saddle down on both sides. Isomers of one complex are taken to interconvert freely.", "structures": "The lowest few forms of each molecule and the lowest path's saddles were relaxed in ωB97X-D3(BJ), in def2-TZVP with def2-SVP on C and H. So were that path's intermediates, and the reactants' complex and the deepest one where the potential binds them by over 34 kJ/mol, in one whole spin. That functional also gave the harmonic vibrations (by finite differences), the dipoles, the Mayer bond orders and the Hirshfeld charges, whose free atoms are spherical, spin-restricted Hartree–Fock ones.", "energies": "Single points on those structures in def2-TZVPD, with no counterpoise correction. ωB97M-V is the main method, and each molecule has the spin that is lowest in it. Open shells are unrestricted, and so is a singlet saddle, pair's complex or molecule with a partly filled d shell, where ωB97X-D3(BJ) finds that lower. Those states were tested for stability only in that functional, from which the others start. The d⁰ molecules of Cr, Ru and Os were tested too, unless a doubt says otherwise, but are taken as open shells only where all four functionals prefer that by 8 kJ/mol or more, since exact exchange favours it. Other singlet molecules are restricted and untested. r²SCAN has no exact exchange, and usually puts barriers too low. Spin–orbit coupling is left out, but for the levels of free O, OH and halogen atoms, which are from separate first-order PBE0 runs in our DFT code.", "CCSD(T)": "On restricted Hartree–Fock orbitals with a frozen core, in def2-TZVPP, plus MP2's change on going to def2-QZVPP. It isn't extrapolated to a complete basis. Transition metals' outer s and p shells, and the d shells of Ga to Br and In to I, are correlated in these valence bases with no counterpoise correction, which overbinds their saddles and complexes (by up to 26 kJ/mol, or 39%, in a few tests in MP2).", "thermal_terms": "Ideal gases at 1 bar, of rigid rotors with unscaled harmonic vibrations, each in one conformer. The entropy of modes under about 100 cm⁻¹ is damped by Grimme's formula. All the methods share these terms.", "rates": "Transition-state theory from the free reactants over each saddle, with Eckart's tunnelling. That is in series with their meeting, as hard spheres 5 Å across, and with the products' parting, by detailed balance with such a meeting (or for a single product, with its falling apart at kT/h). They're forward rates, in the limit of high pressure, with any complex in a steady state. An error of 10 kJ/mol changes one eightfold at 300 °C. The shared entropies' error can be tenfold too, and isn't in the spread."}, "known_errors": ["Against measurements on small molecules, ωB97M-V missed three of our five marks. Its reaction enthalpies are off by 7 kJ/mol on average (8%) in 27 cases with no transition metal, which passed, and by 20 (24%) in 14 with one, which missed. Its 16 rates of abstraction are off threefold on average, which passed. Its 12 other rates are off twentyfold, and their changes between like cases by 106%, which missed. The worst are its only two of transition metals: Ti(NMe2)4 with NH3 is ten million times too slow, for no known reason, and Fe(CO)4 with H2, which changes spin, 20,000 times too fast. Its 20 activation energies are off by 7 kJ/mol (42%), which missed. In that order CCSD(T), which lacks that Ti case, is off by 6%, 16%, elevenfold, eightfold and 21%. Four more cases have no calculated rate. Nearly all the rates are of silanes and germanes, and none is of Mo, W, Ru, Rh or Ir, nor of an exchange between centres, a silylation, an addition to an oxo or a transfer of O.", "In 47 random cases with a rate, most of them small, a separate search from other random starts gave one over ten times higher in 1 (2%), by 300,000 times, and over ten times lower in 2.", "DFT refines only the potential's lowest saddle for a stage, unless that fails. "], "molecules": {"RuO4": {"spin": "singlet", "charges_e": ["Ru +1.07"], "dipole_D": 0.0, "symmetry_number": 12}, "H2": {"spin": "singlet", "reacting_bonds": ["H–H 0.76 Å, order 1.00"], "dipole_D": 0.0, "symmetry_number": 2}, "RuH(O)3(OH)": {"spin": "singlet", "reacting_bonds": ["Ru–H 1.60 Å, order 0.78", "H–O 0.98 Å, order 0.92"], "charges_e": ["Ru +0.94"], "dipole_D": 0.79, "symmetry_number": 1}}, "the_parted_bond_in_the_product": "H–H 2.76 Å, order 0.00", "reaction_enthalpy_at_298_K_kJ_mol": {"ωB97M-V": 36.6, "PW6B95-D3(BJ)": 47.3, "PBE0-D3(BJ)": 42.3, "r²SCAN-D4": 63.2, "CCSD(T)": 48.6, "range": "26.6 kJ/mol, 56% of their mean size", "signs": "agree"}, "of_which_zero_point_kJ_mol": 23.7, "reaction_entropy_at_298_K_J_mol_K": -98.0, "ωB97M-V_reaction_free_energy_at_1_bar_kJ_mol": {"100 °C": 73.3, "200 °C": 83.5, "300 °C": 93.9, "400 °C": 104.3}, "paths": [{"whole_spin": "singlet", "tries": 192, "path": "The lowest found. A lower one may exist.", "stages": [{"saddle_between": "the reactants' complex and the product, by descents in DFT", "imaginary_mode_cm-1": "2150i", "enthalpy_over_the_free_reactants_at_298_K_kJ_mol": {"ωB97M-V": 243.2, "PW6B95-D3(BJ)": 239.6, "PBE0-D3(BJ)": 228.0, "r²SCAN-D4": 226.6, "CCSD(T)": 229.8, "range": "16.6 kJ/mol, 7% of their mean size", "signs": "agree"}, "of_which_zero_point_kJ_mol": 9.3, "entropy_at_298_K_J_mol_K": -100.6, "parting": ["H–H 1.00 Å, order 0.41"], "forming": ["Ru–H 1.94 Å, order 0.45", "H–O 1.27 Å, order 0.33"], "other_bonds_between_the_two": ["Ru–H 1.90 Å, order 0.20"], "charge_on_the_first_reactants_atoms_e": -0.01, "structure_Å": "Ru 0.00 0.00 0.00; O -0.55 0.95 1.24; O -1.00 0.07 -1.32; O 1.46 0.63 -0.47; O 0.73 -1.59 0.42; H -0.51 -1.70 0.68; H -1.38 -1.20 0.65"}]}], "rates": {"°C": [100, 200, 300, 400], "log10_rate_constant_cm3_per_molecule_and_s": {"ωB97M-V": [-42.5, -37.1, -32.9, -29.8], "PW6B95-D3(BJ)": [-42.1, -36.7, -32.6, -29.5], "PBE0-D3(BJ)": [-40.5, -35.5, -31.5, -28.6], "r²SCAN-D4": [-40.5, -35.3, -31.4, -28.5], "CCSD(T)": [-40.8, -35.7, -31.7, -28.7], "range": [2.0, 1.8, 1.5, 1.3]}, "ωB97M-V_log10_chance_per_collision": [-33.7, -28.4, -24.2, -21.1], "ωB97M-V_limited_at_300_°C_by": "a saddle", "ωB97M-V_tunnelling_factor_at_the_highest_saddle": [1700.0, 18.0, 5.0, 2.9]}, "doubts": ["A single product has to lose its energy in collisions, so at a reactor's low pressure the rate can be far lower, or the product may fall apart in another way.", "Some of these results are doubtful; see the notes after them."], "notes_on_the_results": {"doubts": ["In ωB97X-D3(BJ) RuH(O)3(OH) has a singlet form at least 327 kJ/mol lower, in which a new H–O bond has formed, so it may not last."]}, "run_times": ["search over shapes, conformers and spins, with the learned potential OrbMol-v2, 3 runs (2 to 7 atoms): 12 to 36 s each on 4 vCPUs (Intel Xeon).", "ωB97X-D3(BJ) relaxations and vibrations, and single points in four functionals, in PySCF, 4 runs (5 to 7 atoms): 175 to 1,691 s each on 8 vCPUs (AMD EPYC).", "ωB97X-D3(BJ) relaxations and vibrations, and single points in four functionals, in PySCF (2 atoms): 8 s on 4 vCPUs (AMD EPYC).", "search for a reaction's path, with the learned potential OrbMol-v2, 2 runs (7 atoms): 158 to 190 s each on 16 vCPUs (AMD EPYC).", "ωB97X-D3(BJ) saddle search and vibrations, and single points in four functionals, in PySCF (7 atoms): 645 s on 8 vCPUs (AMD EPYC).", "CCSD(T) in a triple-zeta basis, and MP2 in that and a quadruple-zeta one, in PySCF, 3 runs (5 to 7 atoms): 329 to 653 s each on 8 vCPUs (AMD EPYC).", "CCSD(T) in a triple-zeta basis, and MP2 in that and a quadruple-zeta one, in PySCF (2 atoms): 4 s on 4 vCPUs (AMD EPYC)."]}